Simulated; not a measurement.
{"formula": "TaNbMn4", "space_group": "P-3m1", "property": "Bader charges", "method": {"name": "r²SCAN, with Bader's analysis of the density", "program": "our DFT code", "known_error": "In our tests on over 100 crystals, our DFT code's and VASP's mean charges of an element differed by 0.01 e in the median, and by about 0.3 e at most, in perchlorates, where our DFT code's match a calculation with all the electrons."}, "notes": ["Sites are numbered by element in the order of the structure's list, and are given only where an element's atoms differ by 0.05 e or more.", "A Bader charge is not an oxidation state: in a salt it's usually smaller, and in an alloy it also counts how the atoms share the space.", "Our own script averages the atoms' charges, and gives any maximum of the density on a bond between two like atoms of a non-metal or metalloid to those atoms.", "Electrons between the atoms, as in an electride, count as an atom's unless the density has a maximum there.", "The values leave out spin–orbit coupling.", "The remaining notes are on the crystal's structure and ground state.", "A non-collinear magnetic order, of which none was calculated, may be lower.", "r²SCAN can give a metal moments that are too large, or that the real one lacks, and can choose the wrong order."], "caution": "The crystal's structure or ground state is in some doubt; see the notes after the results.", "values": {"mean_charges_e": {"Ta": 0.56, "Nb": 0.64, "Mn": -0.3}, "charges_of_unlike_sites_e": {"Mn1": -0.35, "Mn2": -0.36, "Mn3": -0.28}, "mean_basin_volumes_Å3": {"Ta": 16.7, "Nb": 16.1, "Mn": 13.5}}, "structure": {"cell": {"a": 5.001, "c": 8.015}, "sites": [["Ta", "2d", "1/3", "2/3", 0.0684], ["Nb", "2d", "1/3", "2/3", 0.4311], ["Mn", "1a", 0, 0, 0], ["Mn", "1b", 0, 0, 0.5], ["Mn", "6i", 0.1718, 0.8282, 0.7516]], "relaxed_in": "r²SCAN", "starting_structure": "a guess, made by putting other elements into another crystal's structure, and relaxing or resizing it with learned potentials"}, "ground_state": {"method": "r²SCAN", "program": "our DFT code", "energy_above_hull_meV_per_atom": 0, "magnetic_order": "antiferromagnetic"}, "notes_on_the_results": {"notes": ["The remaining notes are on the crystal's structure and ground state.", "In its magnetic order, a distortion strains the crystal by up to 1.2% and shifts atoms by up to 0.08 Å, which is averaged out in the structure that is given."]}, "run_times": {"this_property": ["Our DFT code, r²SCAN single point with Bader charges (24 atoms, 240 k-points, spin-polarised): 2.0 min on 16 vCPUs (AMD EPYC)."]}}